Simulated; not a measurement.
{"formula": "ZrTi6Sb6", "space_group": "P6/mmm", "property": "plasma frequency and Fermi velocity", "method": {"name": "r²SCAN", "program": "The DFT code and BoltzTraP2 26.3.1", "known_error": "In our tests on 28 metals, its plasma frequencies missed the measured ones by 13% in the median and were mostly too high, most of all in the magnets Fe and FeSn, at 1.7 and 2.6 times the measured."}, "notes": ["BoltzTraP2 interpolated the bands from 180 irreducible k-points. The sums over the Fermi surface are at 300 K, without spin–orbit coupling. The plasma frequency is Drude's, unscreened. All electrons are taken to have one mean free path λ, which isn't calculated. Correlations that make electrons heavier are left out."], "structure": {"cell": {"a": 5.676, "c": 9.308}, "sites": [["Zr", "1a", 0, 0, 0], ["Ti", "6i", 0.5, 0, 0.2517], ["Sb", "2c", "1/3", "2/3", 0], ["Sb", "2d", "1/3", "2/3", 0.5], ["Sb", "2e", 0, 0, 0.3119]], "relaxed_in": "r²SCAN", "starting_structure": "a guess, made by putting other elements into another crystal's structure, and relaxing or resizing it with learned potentials"}, "values": {"plasma_frequency_eV": 2.81, "rms_fermi_velocity_1e5_m_per_s": 3.88, "resistivity_times_mean_free_path_1e-16_ohm_m2": 26.1, "lowest_plasma_frequency_eV": 2.71, "highest_plasma_frequency_eV": 2.99, "resistivity_times_mean_free_path_along_best_axis_1e-16_ohm_m2": 26.0, "resistivity_times_mean_free_path_along_worst_axis_1e-16_ohm_m2": 26.3}, "ground_state": {"method": "r²SCAN", "program": "dft", "energy_above_hull_meV_per_atom": 0, "magnetic_order": "none"}, "notes_on_the_results": {"notes": ["The plasma frequency is 2.71 eV in the ab plane and 2.99 along c, with a root mean square of 2.81. On their own k-mesh, these sums have 0.40 states per eV and atom at the Fermi level.", "The resistivity times λ is 26.0 × 10⁻¹⁶ Ω m² in the ab plane and 26.3 along c, with a harmonic mean of 26.1."]}, "run_times": {"this_property": ["r²SCAN single point with band energies (13 atoms, 245 k-points, bands at 30 k-points): 17 s on 4 vCPUs (AMD EPYC).", "r²SCAN single point with band energies, 4 runs (13 atoms, 245 k-points): from 8 s (bands at 76 k-points) to 21 s (bands at 320 k-points) on 16 vCPUs (AMD EPYC), summing to 62 s.", "BoltzTraP2, band interpolation and Boltzmann transport, 3 runs (13 atoms, 7 bands): from 5 s (30 irreducible k-points) to 5 s (180 irreducible k-points) on 4 vCPUs (AMD EPYC), summing to 15 s.", "Together these used 19 vCPU-minutes."]}}